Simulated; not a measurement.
{"formula": "CaSb2F12", "space_group": "C2", "property": "infrared spectrum", "method": {"name": "r²SCAN+rVV10, from the harmonic vibrations at Γ and the Born charges, with the response to a field in r²SCAN", "program": "dft", "known_error": "In our tests of r²SCAN on 200 measured infrared and Raman lines of 41 crystals, half of the frequencies were within 1.6% and nine in ten within 7%, soft ones worst, but no intensity was compared with a measurement."}, "notes": ["By symmetry, the optical modes are 21A + 21B, seen in both Raman and infrared spectra.", "Only a few kinds of bond are examined in naming a mode's motion, so it may also stretch others.", "The lines are at their harmonic, transverse frequencies. Stability away from Γ wasn't calculated. Intensities are areas, averaged over directions and for a mole of the formula as it's written. A relative one has the largest as 100. Brackets give the direction of the field that is absorbed. Only the main shares of the kinetic energy are given.", "The values leave out spin–orbit coupling.", "The remaining notes are on the crystal's structure and ground state.", "The gap of a halide in r²SCAN+rVV10 is typically 25 to 35% too narrow, by our tests."], "caution": "The crystal's structure or ground state is in some doubt; see the notes after the results.", "values": {"infrared_active_lines": 42, "strongest_line_cm-1": 583, "its_intensity_km_per_mol": 517, "total_intensity_km_per_mol": 2952, "highest_polar_longitudinal_frequency_cm-1": 724, "lines": [{"frequency_cm-1": 56, "symmetry": "B (⊥ b)", "relative_intensity": 0, "raman_active": true, "kinetic_energy": "F 55%, Sb 45%", "motion": "shifts SbF₆ groups"}, {"frequency_cm-1": 61, "symmetry": "A (∥ b)", "relative_intensity": 0, "raman_active": true, "kinetic_energy": "F 56%, Sb 44%", "motion": "shifts SbF₆ groups"}, {"frequency_cm-1": 82, "symmetry": "A (∥ b)", "relative_intensity": 0, "raman_active": true, "kinetic_energy": "F 55%, Sb 45%", "motion": "shifts SbF₆ groups"}, {"frequency_cm-1": 85, "symmetry": "B (⊥ b)", "relative_intensity": 3, "raman_active": true, "kinetic_energy": "F 91%", "motion": "turns SbF₆ groups"}, {"frequency_cm-1": 97, "symmetry": "A (∥ b)", "relative_intensity": 2, "raman_active": true, "kinetic_energy": "F 88%", "motion": "turns SbF₆ groups"}, {"frequency_cm-1": 99, "symmetry": "B (⊥ b)", "relative_intensity": 2, "raman_active": true, "kinetic_energy": "F 89%", "motion": "turns SbF₆ groups"}, {"frequency_cm-1": 108, "symmetry": "B (⊥ b)", "relative_intensity": 0, "raman_active": true, "kinetic_energy": "F 93%", "motion": "turns SbF₆ groups"}, {"frequency_cm-1": 108, "symmetry": "A (∥ b)", "relative_intensity": 0, "raman_active": true, "kinetic_energy": "F 93%", "motion": "turns SbF₆ groups"}, {"frequency_cm-1": 138, "symmetry": "A (∥ b)", "relative_intensity": 0, "raman_active": true, "kinetic_energy": "F 91%", "motion": "turns SbF₆ groups"}, {"frequency_cm-1": 169, "symmetry": "B (⊥ b)", "relative_intensity": 7, "raman_active": true, "kinetic_energy": "F 90%", "motion": "bends SbF₆ groups"}, {"frequency_cm-1": 173, "symmetry": "B (⊥ b)", "relative_intensity": 1, "raman_active": true, "kinetic_energy": "F 95%", "motion": "bends SbF₆ groups"}, {"frequency_cm-1": 177, "symmetry": "A (∥ b)", "relative_intensity": 10, "raman_active": true, "kinetic_energy": "F 83%, Ca 17%", "motion": "bends SbF₆ groups"}, {"frequency_cm-1": 180, "symmetry": "B (⊥ b)", "relative_intensity": 10, "raman_active": true, "kinetic_energy": "F 84%, Ca 16%", "motion": "bends SbF₆ groups"}, {"frequency_cm-1": 187, "symmetry": "A (∥ b)", "relative_intensity": 0, "raman_active": true, "kinetic_energy": "F 98%", "motion": "bends SbF₆ groups"}, {"frequency_cm-1": 203, "symmetry": "B (⊥ b)", "relative_intensity": 14, "raman_active": true, "kinetic_energy": "F 46%, Ca 46%"}, {"frequency_cm-1": 206, "symmetry": "A (∥ b)", "relative_intensity": 7, "raman_active": true, "kinetic_energy": "F 50%, Ca 41%"}, {"frequency_cm-1": 228, "symmetry": "B (⊥ b)", "relative_intensity": 43, "raman_active": true, "kinetic_energy": "F 83%", "motion": "bends SbF₆ groups"}, {"frequency_cm-1": 238, "symmetry": "A (∥ b)", "relative_intensity": 0, "raman_active": true, "kinetic_energy": "F 98%", "motion": "bends SbF₆ groups"}, {"frequency_cm-1": 247, "symmetry": "B (⊥ b)", "relative_intensity": 30, "raman_active": true, "kinetic_energy": "F 77%, Sb 23%", "motion": "bends SbF₆ groups"}, {"frequency_cm-1": 251, "symmetry": "A (∥ b)", "relative_intensity": 33, "raman_active": true, "kinetic_energy": "F 77%, Sb 23%", "motion": "bends SbF₆ groups"}, {"frequency_cm-1": 252, "symmetry": "B (⊥ b)", "relative_intensity": 1, "raman_active": true, "kinetic_energy": "F 76%, Sb 16%", "motion": "bends SbF₆ groups"}, {"frequency_cm-1": 255, "symmetry": "A (∥ b)", "relative_intensity": 0, "raman_active": true, "kinetic_energy": "F 77%, Sb 16%", "motion": "bends SbF₆ groups"}, {"frequency_cm-1": 283, "symmetry": "B (⊥ b)", "relative_intensity": 8, "raman_active": true, "kinetic_energy": "F 83%", "motion": "bends SbF₆ groups"}, {"frequency_cm-1": 288, "symmetry": "A (∥ b)", "relative_intensity": 0, "raman_active": true, "kinetic_energy": "F 88%", "motion": "bends SbF₆ groups"}, {"frequency_cm-1": 305, "symmetry": "B (⊥ b)", "relative_intensity": 7, "raman_active": true, "kinetic_energy": "F 91%", "motion": "bends SbF₆ groups"}, {"frequency_cm-1": 306, "symmetry": "A (∥ b)", "relative_intensity": 9, "raman_active": true, "kinetic_energy": "F 93%", "motion": "bends SbF₆ groups"}, {"frequency_cm-1": 315, "symmetry": "A (∥ b)", "relative_intensity": 0, "raman_active": true, "kinetic_energy": "F 91%", "motion": "bends SbF₆ groups"}, {"frequency_cm-1": 324, "symmetry": "A (∥ b)", "relative_intensity": 17, "raman_active": true, "kinetic_energy": "F 76%, Ca 17%", "motion": "bends SbF₆ groups"}, {"frequency_cm-1": 324, "symmetry": "B (⊥ b)", "relative_intensity": 20, "raman_active": true, "kinetic_energy": "F 77%, Ca 17%", "motion": "bends SbF₆ groups"}, {"frequency_cm-1": 339, "symmetry": "B (⊥ b)", "relative_intensity": 6, "raman_active": true, "kinetic_energy": "Ca 52%, F 40%"}, {"frequency_cm-1": 501, "symmetry": "A (∥ b)", "relative_intensity": 23, "raman_active": true, "kinetic_energy": "F 97%", "motion": "stretches Sb–F antisymmetrically"}, {"frequency_cm-1": 501, "symmetry": "B (⊥ b)", "relative_intensity": 20, "raman_active": true, "kinetic_energy": "F 97%", "motion": "stretches Sb–F antisymmetrically"}, {"frequency_cm-1": 506, "symmetry": "B (⊥ b)", "relative_intensity": 21, "raman_active": true, "kinetic_energy": "F 97%", "motion": "stretches Sb–F antisymmetrically"}, {"frequency_cm-1": 506, "symmetry": "A (∥ b)", "relative_intensity": 18, "raman_active": true, "kinetic_energy": "F 97%", "motion": "stretches Sb–F antisymmetrically"}, {"frequency_cm-1": 583, "symmetry": "B (⊥ b)", "relative_intensity": 100, "raman_active": true, "kinetic_energy": "F 89%", "motion": "stretches Sb–F"}, {"frequency_cm-1": 620, "symmetry": "A (∥ b)", "relative_intensity": 0, "raman_active": true, "kinetic_energy": "F 95%", "motion": "stretches Sb–F"}, {"frequency_cm-1": 676, "symmetry": "B (⊥ b)", "relative_intensity": 54, "raman_active": true, "kinetic_energy": "F 86%", "motion": "stretches Sb–F antisymmetrically"}, {"frequency_cm-1": 679, "symmetry": "A (∥ b)", "relative_intensity": 0, "raman_active": true, "kinetic_energy": "F 84%, Sb 16%", "motion": "stretches Sb–F antisymmetrically"}, {"frequency_cm-1": 688, "symmetry": "B (⊥ b)", "relative_intensity": 38, "raman_active": true, "kinetic_energy": "F 88%", "motion": "stretches Sb–F"}, {"frequency_cm-1": 690, "symmetry": "B (⊥ b)", "relative_intensity": 0, "raman_active": true, "kinetic_energy": "F 84%, Sb 16%", "motion": "stretches Sb–F antisymmetrically"}, {"frequency_cm-1": 691, "symmetry": "A (∥ b)", "relative_intensity": 64, "raman_active": true, "kinetic_energy": "F 84%, Sb 16%", "motion": "stretches Sb–F antisymmetrically"}, {"frequency_cm-1": 707, "symmetry": "A (∥ b)", "relative_intensity": 0, "raman_active": true, "kinetic_energy": "F 83%, Sb 17%", "motion": "stretches Sb–F antisymmetrically"}]}, "structure": {"cell": {"a": 5.096, "b": 8.771, "c": 9.594, "beta": 100.69}, "sites": [["Ca", "2a", 0, 0, 0], ["Sb", "4c", 0.0962, 0.6661, 0.2765], ["F", "4c", 0.0956, 0.5188, 0.8573], ["F", "4c", 0.0995, 0.8121, 0.8574], ["F", "4c", 0.1589, 0.1678, 0.8576], ["F", "4c", 0.1881, 0.6643, 0.6269], ["F", "4c", 0.21, 0.0076, 0.6267], ["F", "4c", 0.2154, 0.3262, 0.6263]], "relaxed_in": "r²SCAN+rVV10", "starting_structure": "a guess, made by putting other elements into another crystal's structure, and relaxing or resizing it with learned potentials"}, "ground_state": {"method": "r²SCAN+rVV10", "program": "dft", "energy_above_hull_meV_per_atom": 7, "magnetic_order": "none"}, "notes_on_the_results": {"notes": ["The Born charges, as means over directions and each element's atoms, are 2.45 for Ca, 4.09 for Sb and −0.89 for F. A line's dipole needn't follow from the mean Born charges, since their principal values run from −1.65 to −0.58 for F.", "The remaining notes are on the crystal's structure and ground state.", "The crystal's relaxation began in space group P1 with 15 atoms in the primitive cell, and ended within 0.03 Å of the higher symmetry of space group C2.", "The crystal lies 7 meV per atom above another structure of this formula, one built by analogy with a form of MnSb₂F₁₂, in space group P-1."]}, "run_times": {"this_property": ["r²SCAN+rVV10 finite-difference Γ-point phonons with their ground state (15 atoms, 60 k-points): 5.4 min on 16 vCPUs (Intel Xeon).", "r²SCAN DFPT permittivity and Born charges with their ground state (15 atoms, 60 k-points, further k-points of its own for the field's response): 19 s on 16 vCPUs (Intel Xeon).", "Together these used 91 vCPU-minutes."]}}